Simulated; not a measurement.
{"material": "P6₃mc CdS(10-10) on P-42₁m BaTe₃(100)", "family": "junctions of semiconductors and insulators", "design": {"substrate": "BaTe3", "film": "CdS", "fit": 1}, "method": "One abrupt interface between two stoichiometric slabs in vacuum, at 0 K, with the film strained to the substrate. Indices are on the axes of each space group's standard setting. Each crystal was relaxed beforehand in r²SCAN+rVV10 in VASP. The learned potential PET-MAD ranked its faces and endings, and with D3 chose the arrangement, and but for magnetic metals and some other magnets set the film's thinning and inner displacements and each slab's far face, which DFT holds as they are. r²SCAN+rVV10 in our DFT code (PAW, 480 eV, dipole correction) relaxed up to 6 Å on each side of the interface, and the same atoms of each slab alone, for up to three pairs of endings. The values are those of the pair with the highest work of separation less the cost of its two cuts, which is the potential's less what the bare slabs gain in DFT. Band edges are those of the unstrained bulk crystals in HSE06, plus any spin–orbit shift from r²SCAN in VASP, lined up by the atoms' potentials in each slab's middle, and followed to the interface along any field there.", "check_against_measurements": {"summary": "The valence offsets were compared with published measurements on 103 pairs, whatever face was measured, and the conduction offsets on 40, many of them derived from measured gaps. They were 0.91 and 0.93 eV off (root mean square). Half of the valence offsets were within 0.38 eV, but 19 missed by over 1 eV, and the worst by 3.9 eV. Sorted afterwards, those with a face that is said to be made neutral by a partly filled plane, or with a warning of a field, did no better than predicting no change, and those with a gap of over 6 eV were about 1.2 eV off. The work and the dipole are unchecked. About a fifth of the library was added after this comparison: most of its magnets, ordered alloys and semimetals, every crystal of over 24 atoms, and those with Pr, Nd or a noble gas.", "properties": {"valence offset": {"bar": "missed, with a mean error in a change of 0.92 eV, against a bar of 0.35 and 1.76 for predicting no change", "least_change_taken_as_resolved": "0.95 eV"}, "conduction offset": {"bar": "missed, with a mean error in a change of 0.70 eV, against a bar of 0.35 and 1.42 for predicting no change", "least_change_taken_as_resolved": "0.95 eV"}}}, "warnings": ["Nothing tests how far the two crystals would react in time, or whether this interface could be grown. Other faces, endings or oxygen contents can give very different values."], "substrate": {"formula": "BaTe3", "space_group": "P-42_1m", "lattice_lengths_A": [7.971, 7.971, 4.426], "face": "(100)", "cells_in_the_ending": 1, "outer_planes_before_relaxing": "Te, BaTe at 1.6 Å", "on_the_relaxed_bare_face": "each element's outermost atom lies at a depth of 0.0 Å for Te and 2.0 Å for Ba", "hse06_gap_eV": 1.38, "r2scan_rvv10_gap_without_spin_orbit_coupling_eV": 1.07, "spin_orbit_coupling_included": true, "bare_ionisation_energy_eV": 5.68, "bare_electron_affinity_eV": 4.3}, "film": {"formula": "CdS", "space_group": "P6_3mc", "lattice_lengths_A": [4.149, 4.149, 6.761], "face": "(10-10)", "cells_in_the_ending": 1, "outer_planes_before_relaxing": "CdS, CdS at 1.2 Å", "on_the_relaxed_bare_face": "each element's outermost atom lies at a depth of 0.0 Å for S and 0.8 Å for Cd", "note": "The lattice lengths are the unstrained crystal's, and the bare levels the strained film's.", "hse06_gap_eV": 2.19, "r2scan_rvv10_gap_without_spin_orbit_coupling_eV": 1.59, "spin_orbit_coupling_included": true, "bare_ionisation_energy_eV": 6.76, "bare_electron_affinity_eV": 4.56}, "fit": "4 cells of CdS(10-10) on 3 of BaTe₃(100), with [1-210] along [010], in 105.8 Å² and 168 atoms; the film is strained by −1.8% and −4.0% in the plane and +3.4% along its normal", "values": {"valence_offset_eV": -0.8, "conduction_offset_eV": 0.0, "work_of_separation_J_per_m2": 0.31, "shortest_distance_across_A": 2.79, "interface_dipole_eV": 0.27, "alignment": "between types I and II, as the two conduction edges are nearly level"}, "standard_errors": {}, "definitions": {"valence_offset_eV": "The film's valence edge less the substrate's.", "conduction_offset_eV": "The film's conduction edge less the substrate's.", "work_of_separation_J_per_m2": "The energy to part the interface into two relaxed slabs, with the film still strained.", "shortest_distance_across_A": "The shortest distance between an atom of the substrate and one of the film.", "interface_dipole_eV": "How far joining raises the film's levels against the substrate's, from where a common vacuum level puts them."}, "search": ["the learned potential PET-MAD, with D3's dispersion, relaxed 32 placings, and has a work of separation of 0.33 J/m² for this one", "BaTe₃ ends, before relaxing and in one cell of its face, in Te, BaTe at 1.6 Å", "CdS ends, before relaxing and in one cell of its face, in CdS, CdS at 1.2 Å"], "other_endings": [], "bonding": "shortest distance across 2.79 Å (S–Te, the film's atom first); contacts within 1.17 times their covalent radii and 0.7 Å of both atoms' shortest: S–Te 0.9 per nm² at 2.79 Å, Cd–Te 1.9 per nm² at 2.85–2.92 Å, S–Ba 0.9 per nm² at 3.66 Å", "structure": {"cell_A": [[0.0, 7.971, 0.0], [-13.279, 0.0, 0.0], [0.0, 0.0, 60.48]], "symbols": "Te Ba Te Te Te Ba Te Te Te Ba Te Te Te Ba Te Te Te Ba Te Te Te Ba Te Te Te Ba Te Te Te Ba Te Te Te Ba Te Te Te Ba Te Te Te Ba Te Te Te Ba Te Te Te Ba Te Te Te Ba Te Te Te Ba Te Te Te Ba Te Te Te Ba Te Te Te Ba Te Te Cd S Cd S Cd S Cd S Cd S Cd S Cd S Cd S Cd S Cd S Cd S Cd S Cd S Cd S Cd S Cd S Cd S Cd S Cd S Cd S Cd S Cd S Cd S Cd S Cd S Cd S Cd S Cd S Cd S Cd S Cd S Cd S Cd S Cd S Cd S Cd S Cd S Cd S Cd S Cd S Cd S Cd S Cd S Cd S Cd S Cd S Cd S Cd S", "substrate_atoms": 72, "positions_from_the_learned_potential_A": [[-6.67, 1.98, 7.45], [-8.85, 3.97, 9.45], [-4.92, 0.34, 8.89], [-6.6, 6.57, 10.51], [-6.63, 2.36, 11.58], [-8.85, 0.0, 13.13], [-8.32, 3.99, 13.13], [-6.66, 5.59, 14.73], [-6.62, 1.6, 15.51], [-8.85, 3.99, 17.11], [-4.96, 0.0, 17.11], [-6.62, 6.37, 18.71], [-6.66, 2.38, 19.5], [-8.85, 0.0, 21.1], [-8.32, 3.99, 21.1], [-6.66, 5.59, 22.7], [-6.62, 1.6, 23.48], [-8.85, 3.99, 25.08], [-4.96, 0.0, 25.08], [-6.66, 6.33, 26.64], [-6.48, 2.39, 27.43], [-8.84, 0.2, 28.67], [-8.32, 4.03, 28.8], [-6.9, 5.87, 30.59], [-2.25, 1.98, 7.45], [-4.42, 3.97, 9.45], [-0.5, 0.34, 8.89], [-2.17, 6.57, 10.51], [-2.2, 2.36, 11.58], [-4.43, 0.0, 13.13], [-3.89, 3.99, 13.13], [-2.23, 5.59, 14.73], [-2.2, 1.6, 15.51], [-4.43, 3.99, 17.11], [-0.54, 0.0, 17.11], [-2.2, 6.37, 18.71], [-2.23, 2.38, 19.5], [-4.43, 0.0, 21.1], [-3.89, 3.99, 21.1], [-2.23, 5.59, 22.7], [-2.2, 1.6, 23.48], [-4.43, 3.99, 25.08], [-0.54, 0.0, 25.08], [-2.16, 6.36, 26.72], [-2.24, 2.51, 27.88], [-4.47, 7.86, 28.83], [-4.17, 4.12, 29.28], [-2.39, 5.79, 30.76], [-11.1, 1.98, 7.45], [-13.28, 3.97, 9.45], [-9.35, 0.34, 8.89], [-11.03, 6.57, 10.51], [-11.06, 2.36, 11.58], [0.0, 0.0, 13.13], [-12.74, 3.99, 13.13], [-11.08, 5.59, 14.73], [-11.05, 1.6, 15.51], [0.0, 3.99, 17.11], [-9.39, 0.0, 17.11], [-11.05, 6.37, 18.71], [-11.08, 2.38, 19.5], [0.0, 0.0, 21.1], [-12.74, 3.99, 21.1], [-11.08, 5.59, 22.7], [-11.05, 1.6, 23.48], [0.0, 3.99, 25.08], [-9.39, 0.0, 25.08], [-11.12, 6.38, 26.66], [-11.41, 2.37, 27.58], [-13.26, 7.8, 29.25], [-12.77, 4.16, 29.24], [-10.54, 5.63, 30.41], [-7.6, 2.73, 52.18], [-3.2, 2.73, 53.03], [-3.81, 0.74, 51.65], [-6.36, 0.74, 51.41], [-7.17, 4.73, 49.01], [-3.04, 4.73, 49.17], [-3.78, 2.73, 47.81], [-6.3, 2.73, 47.77], [-7.1, 2.73, 45.37], [-2.98, 2.74, 45.41], [-3.78, 0.74, 44.09], [-6.3, 0.74, 44.05], [-7.1, 4.72, 41.65], [-2.98, 4.73, 41.69], [-3.78, 2.73, 40.38], [-6.3, 2.73, 40.34], [-7.1, 2.73, 37.94], [-2.98, 2.74, 37.98], [-3.81, 0.74, 36.7], [-6.34, 0.75, 36.6], [-7.06, 4.73, 34.12], [-2.99, 4.6, 34.44], [-4.24, 2.71, 33.46], [-6.52, 2.76, 32.65], [-0.96, 2.73, 52.18], [-9.83, 2.73, 53.03], [-10.45, 0.74, 51.65], [-13.0, 0.74, 51.41], [-0.53, 4.73, 49.01], [-9.68, 4.73, 49.17], [-10.42, 2.73, 47.81], [-12.94, 2.73, 47.77], [-0.46, 2.73, 45.37], [-9.62, 2.74, 45.41], [-10.42, 0.74, 44.09], [-12.94, 0.74, 44.05], [-0.46, 4.72, 41.65], [-9.62, 4.73, 41.69], [-10.42, 2.73, 40.38], [-12.94, 2.73, 40.34], [-0.46, 2.73, 37.94], [-9.62, 2.74, 37.98], [-10.41, 0.73, 36.66], [-12.94, 0.74, 36.61], [-0.47, 4.75, 34.08], [-9.62, 4.77, 34.36], [-10.76, 2.77, 33.51], [-13.04, 2.77, 32.7], [-7.6, 6.72, 52.18], [-3.2, 6.72, 53.03], [-3.81, 4.73, 51.65], [-6.36, 4.73, 51.41], [-7.17, 0.74, 49.01], [-3.04, 0.74, 49.17], [-3.78, 6.72, 47.81], [-6.3, 6.72, 47.77], [-7.1, 6.71, 45.37], [-2.98, 6.72, 45.41], [-3.78, 4.72, 44.09], [-6.3, 4.73, 44.05], [-7.1, 0.73, 41.65], [-2.98, 0.75, 41.69], [-3.78, 6.72, 40.38], [-6.3, 6.72, 40.34], [-7.1, 6.71, 37.94], [-2.98, 6.72, 37.98], [-3.87, 4.74, 36.78], [-6.37, 4.72, 36.58], [-7.15, 0.9, 34.2], [-3.01, 0.74, 34.29], [-3.72, 6.61, 33.13], [-6.2, 6.84, 33.02], [-0.96, 6.72, 52.18], [-9.83, 6.72, 53.03], [-10.45, 4.73, 51.65], [-13.0, 4.73, 51.41], [-0.53, 0.74, 49.01], [-9.68, 0.74, 49.17], [-10.42, 6.72, 47.81], [-12.94, 6.72, 47.77], [-0.46, 6.71, 45.37], [-9.62, 6.72, 45.41], [-10.42, 4.72, 44.09], [-12.94, 4.73, 44.05], [-0.46, 0.73, 41.65], [-9.62, 0.75, 41.69], [-10.42, 6.72, 40.38], [-12.94, 6.72, 40.34], [-0.46, 6.71, 37.94], [-9.62, 6.72, 37.98], [-10.49, 4.74, 36.74], [-13.0, 4.73, 36.55], [-0.47, 0.92, 34.22], [-9.69, 0.64, 34.21], [-10.81, 6.61, 33.13], [-13.25, 6.88, 32.78]], "relaxed_positions_A": [[-6.67, 1.98, 7.45], [-8.85, 3.97, 9.45], [-4.92, 0.34, 8.89], [-6.6, 6.57, 10.51], [-6.63, 2.36, 11.58], [-8.85, 0.0, 13.13], [-8.32, 3.99, 13.13], [-6.66, 5.59, 14.73], [-6.62, 1.6, 15.51], [-8.85, 3.99, 17.11], [-4.96, 0.0, 17.11], [-6.62, 6.37, 18.71], [-6.66, 2.38, 19.5], [-8.85, 0.0, 21.1], [-8.32, 3.99, 21.1], [-6.66, 5.59, 22.7], [-6.62, 1.6, 23.48], [-8.85, 3.99, 25.08], [-4.96, 0.0, 25.08], [-6.67, 6.35, 26.62], [-6.48, 2.42, 27.44], [-8.84, 0.18, 28.68], [-8.36, 4.06, 28.76], [-6.89, 5.8, 30.58], [-2.25, 1.98, 7.45], [-4.42, 3.97, 9.45], [-0.5, 0.34, 8.89], [-2.17, 6.57, 10.51], [-2.2, 2.36, 11.58], [-4.43, 0.0, 13.13], [-3.89, 3.99, 13.13], [-2.23, 5.59, 14.73], [-2.2, 1.6, 15.51], [-4.43, 3.99, 17.11], [-0.54, 0.0, 17.11], [-2.2, 6.37, 18.71], [-2.23, 2.38, 19.5], [-4.43, 0.0, 21.1], [-3.89, 3.99, 21.1], [-2.23, 5.59, 22.7], [-2.2, 1.6, 23.48], [-4.43, 3.99, 25.08], [-0.54, 0.0, 25.08], [-2.16, 6.37, 26.72], [-2.24, 2.55, 27.88], [-4.48, 7.87, 28.83], [-4.22, 4.15, 29.27], [-2.41, 5.77, 30.77], [-11.1, 1.98, 7.45], [-13.28, 3.97, 9.45], [-9.35, 0.34, 8.89], [-11.03, 6.57, 10.51], [-11.06, 2.36, 11.58], [0.0, 0.0, 13.13], [-12.74, 3.99, 13.13], [-11.08, 5.59, 14.73], [-11.05, 1.6, 15.51], [0.0, 3.99, 17.11], [-9.39, 0.0, 17.11], [-11.05, 6.37, 18.71], [-11.08, 2.38, 19.5], [0.0, 0.0, 21.1], [-12.74, 3.99, 21.1], [-11.08, 5.59, 22.7], [-11.05, 1.6, 23.48], [0.0, 3.99, 25.08], [-9.39, 0.0, 25.08], [-11.12, 6.4, 26.66], [-11.41, 2.36, 27.57], [-13.28, 7.83, 29.26], [-12.8, 4.14, 29.23], [-10.58, 5.6, 30.4], [-7.59, 2.74, 52.21], [-3.19, 2.74, 53.05], [-3.8, 0.75, 51.67], [-6.35, 0.75, 51.44], [-7.16, 4.74, 49.03], [-3.04, 4.74, 49.2], [-3.77, 2.74, 47.83], [-6.3, 2.74, 47.79], [-7.09, 2.74, 45.39], [-2.98, 2.75, 45.43], [-3.77, 0.75, 44.12], [-6.3, 0.75, 44.08], [-7.09, 4.73, 41.68], [-2.98, 4.74, 41.72], [-3.77, 2.74, 40.4], [-6.3, 2.74, 40.36], [-7.09, 2.74, 37.96], [-2.98, 2.75, 38.0], [-3.8, 0.75, 36.7], [-6.33, 0.75, 36.64], [-7.05, 4.76, 34.12], [-2.96, 4.62, 34.47], [-4.21, 2.75, 33.47], [-6.5, 2.76, 32.7], [-0.95, 2.74, 52.21], [-9.83, 2.74, 53.05], [-10.44, 0.75, 51.67], [-12.99, 0.75, 51.44], [-0.52, 4.74, 49.03], [-9.68, 4.74, 49.2], [-10.41, 2.74, 47.83], [-12.94, 2.74, 47.79], [-0.45, 2.74, 45.39], [-9.62, 2.75, 45.43], [-10.41, 0.75, 44.12], [-12.94, 0.75, 44.08], [-0.45, 4.73, 41.68], [-9.62, 4.74, 41.72], [-10.41, 2.74, 40.4], [-12.94, 2.74, 40.36], [-0.45, 2.74, 37.96], [-9.62, 2.75, 38.0], [-10.4, 0.74, 36.67], [-12.93, 0.75, 36.64], [-0.45, 4.76, 34.08], [-9.6, 4.77, 34.39], [-10.74, 2.78, 33.49], [-13.03, 2.77, 32.71], [-7.59, 6.73, 52.21], [-3.19, 6.73, 53.05], [-3.8, 4.74, 51.67], [-6.35, 4.74, 51.44], [-7.16, 0.75, 49.03], [-3.04, 0.75, 49.2], [-3.77, 6.73, 47.83], [-6.3, 6.73, 47.79], [-7.09, 6.72, 45.39], [-2.98, 6.73, 45.43], [-3.77, 4.73, 44.12], [-6.3, 4.74, 44.08], [-7.09, 0.74, 41.68], [-2.98, 0.76, 41.72], [-3.77, 6.73, 40.4], [-6.3, 6.73, 40.36], [-7.09, 6.72, 37.96], [-2.98, 6.73, 38.0], [-3.87, 4.75, 36.8], [-6.37, 4.73, 36.6], [-7.13, 0.89, 34.23], [-2.98, 0.77, 34.3], [-3.7, 6.62, 33.15], [-6.17, 6.86, 33.06], [-0.95, 6.73, 52.21], [-9.83, 6.73, 53.05], [-10.44, 4.74, 51.67], [-12.99, 4.74, 51.44], [-0.52, 0.75, 49.03], [-9.68, 0.75, 49.2], [-10.41, 6.73, 47.83], [-12.94, 6.73, 47.79], [-0.45, 6.72, 45.39], [-9.62, 6.73, 45.43], [-10.41, 4.73, 44.12], [-12.94, 4.74, 44.08], [-0.45, 0.74, 41.68], [-9.62, 0.76, 41.72], [-10.41, 6.73, 40.4], [-12.94, 6.73, 40.36], [-0.45, 6.72, 37.96], [-9.62, 6.73, 38.0], [-10.48, 4.75, 36.76], [-12.99, 4.74, 36.57], [-0.45, 0.92, 34.25], [-9.67, 0.65, 34.21], [-10.8, 6.6, 33.13], [-13.24, 6.9, 32.8]], "largest_force_eV_per_A": 0.054}, "run_times": ["structure search with the learned potential PET-MAD and D3 (168 atoms): 226 s on 16 vCPUs (Intel Xeon).", "r²SCAN+rVV10 potentials and edges of a bulk crystal in our DFT code, 2 runs (4 to 8 atoms): 5 to 6 s each on 16 vCPUs (AMD EPYC, Intel Xeon).", "HSE06 band edges of a bulk crystal in our DFT code, 2 runs (4 to 8 atoms): 23 to 32 s each on 16 vCPUs (Intel Xeon).", "r²SCAN+rVV10 relaxation of a slab in our DFT code, 3 runs (72 to 168 atoms): 31 to 1,036 s each on 16 vCPUs (Intel Xeon).", "r²SCAN+rVV10 single point of a slab in our DFT code, 3 runs (72 to 168 atoms): 79 to 1,033 s each on 16 vCPUs (Intel Xeon)."]}